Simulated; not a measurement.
{"formula": "Fr2MnVS4", "space_group": "C2/c", "property": "effective masses", "method": {"name": "r²SCAN+rVV10 without spin–orbit coupling or phonons, as the bare bands' conductivity masses, averaged over each edge's carriers at 300 K", "program": "The DFT code and BoltzTraP2 26.3.1"}, "notes": ["A carrier's mass is the harmonic mean over directions.", "The distance to the next band is the least at one k-point, among the states within 0.1 eV of the edge.", "The moments are held in their order, which a real crystal may have lost at 300 K. Another order, even of nearly the same energy, can halve or double a heavy mass.", "Values are capped at 50 mₑ. A heavier mass is only rough, and the interpolation's noise can make it far too light.", "Coordinates of k are in the reciprocal axes of the conventional cell.", "The remaining notes are on the crystal's structure and ground state.", "Nearly all the compounds of Fr from which the hull is built are copies of like elements' compounds, so a missing competing phase is likelier than usual.", "Without a U, the gap in r²SCAN+rVV10 of a compound with moments on an open d shell can be several times too narrow.", "r²SCAN+rVV10 can choose the wrong magnetic order, or give one to a crystal that really has none."], "caution": "Some of these results are doubtful; see the notes after them.", "values": {"electron_mass_mₑ": 2.8, "electron_masses_by_direction_mₑ": {"along b": 0.96, "along a": 35, "normal to the ab plane": "over 50"}, "electron_density_of_states_mass_mₑ": 4.9, "effective_density_of_conduction_states_at_300_K_per_cm3": 2.7e+20, "conduction_bottom_at": "zone-boundary point k = (1, 0, 0)", "distance_to_the_next_conduction_band_of_its_spin_eV": 0.11, "hole_mass_mₑ": 3.7, "hole_masses_by_direction_mₑ": {"along b": 1.2, "at 4° from c": "over 50", "at 4° from the normal to the bc plane": "over 50"}, "hole_density_of_states_mass_mₑ": 7.8, "effective_density_of_valence_states_at_300_K_per_cm3": 5.5e+20, "valence_top_at": "zone-boundary point k = (0.5, 0.5, −0.5)", "distance_to_the_next_valence_band_of_its_spin_eV": 0.53}, "structure": {"cell": {"a": 13.777, "b": 5.591, "c": 14.335, "beta": 117.6}, "sites": [["Fr", "8f", 0.1543, 0.2338, 0.076], ["Mn", "4e", 0, 0.005, 0.25], ["V", "4e", 0, 0.5044, 0.25], ["S", "8f", 0.0883, 0.2656, 0.6885], ["S", "8f", 0.1168, 0.2802, 0.3791]], "relaxed_in": "r²SCAN+rVV10", "starting_structure": "a guess, made by putting other elements into another crystal's structure, with its cell estimated from like compounds, by learned potentials and a fit to DFT's volumes"}, "ground_state": {"method": "r²SCAN+rVV10", "program": "dft", "energy_above_hull_meV_per_atom": 14, "magnetic_order": "antiferromagnetic", "kind_of_order_is_decided_in_this_method": false}, "notes_on_the_results": {"notes": ["Electrons, whose edge lies at the zone-boundary point k = (1, 0, 0): 0.96 mₑ along b, 34.6 along a and 720 normal to the ab plane, with a harmonic mean of 2.81. Their density-of-states mass, with all bands and valleys, is 4.93 mₑ. At the edge's own wavevector, the next band of its spin lies 0.16 eV higher. Among the states within 0.1 eV of the edge, that vertical distance falls to about 0.11 eV.", "Holes, whose edge lies at the zone-boundary point k = (0.5, 0.5, −0.5): 1.24 mₑ along b, 1300 at 4° from c and 1400 at 4° from the normal to the bc plane, with a harmonic mean of 3.73. Their density-of-states mass, with all bands and valleys, is 7.81 mₑ. At the edge's own wavevector, the next band of its spin lies 0.56 eV lower. Among the states within 0.1 eV of the edge, that vertical distance falls to about 0.53 eV.", "HSE06 puts the valence top at zone-boundary point k = (0.5, 0.5, 0), so the holes' masses may differ from these.", "The gap of these bands, 0.52 eV, is well under HSE06's, 1.95, but HSE06 can overstate the gaps of such compounds, so either may be the nearer.", "The real crystal may be a metal, without these band edges.", "The remaining notes are on the crystal's structure and ground state.", "The crystal's relaxation began in space group Fddd with 16 atoms in the primitive cell, and didn't keep that symmetry.", "The pattern of the opposed spins is in doubt, since the order that was lowest in rougher runs seems to lack a change of structure by which the ground state gained."], "on_the_method": {"known_error": "We have no test on magnets or on bands as narrow as its holes', whose masses depend strongly on the functional, and whose real carriers often hop as small polarons."}}, "run_times": {"this_property": ["r²SCAN+rVV10 single point with band energies, 6 runs (16 atoms, 96 k-points, spin-polarised): from 68 s (bands at 1 k-point) to 9.9 min (bands at 320 k-points) on 16 vCPUs, summing to 37 min.", "BoltzTraP2, band interpolation and Boltzmann transport (16 atoms, 6 bands, 587 irreducible k-points): 13 s on 4 vCPUs (AMD EPYC).", "Together these used 9.8 vCPU-hours."]}}